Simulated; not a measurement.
{"material": "Fd-3m ScNi₂(111) on P6₃/mmc BN(0001)", "family": "metals on semiconductors and insulators", "design": {"substrate": "BN", "film": "ScNi2", "fit": 1}, "method": "One abrupt interface between two stoichiometric slabs in vacuum, at 0 K, with the film strained to the substrate. Indices are on the axes of each space group's standard setting. Each crystal was relaxed beforehand in r²SCAN+rVV10 in VASP. The learned potential PET-MAD ranked its faces and endings, and with D3 chose the arrangement, and but for magnetic metals and some other magnets set the film's thinning and inner displacements and each slab's far face, which DFT holds as they are. r²SCAN+rVV10 in our DFT code (PAW, 480 eV, dipole correction) relaxed up to 6 Å on each side of the interface, and the same atoms of each slab alone, for up to three pairs of endings. The values are those of the pair with the highest work of separation less the cost of its two cuts, which is the potential's less what the bare slabs gain in DFT. Band edges are those of the unstrained bulk crystals in HSE06, plus any spin–orbit shift from r²SCAN in VASP, lined up by the atoms' potentials in each slab's middle, and followed to the interface along any field there.", "check_against_measurements": {"summary": "The barriers were compared with published measurements on 249 pairs, whatever face was measured and with a pair's two barriers related by its measured gap, and were 0.45 eV off for electrons and 0.53 for holes (root mean square), with the largest misses on wide gaps. Their differences between two substrates under one metal beat predicting none, though for electrons only narrowly without the gaps of over 5 eV, but those between two metals on one substrate didn't: they were 0.44 eV off against 0.38, though 70% of those measured at 0.2 eV or more had the right sign. The works were compared with those of 62 pairs, mostly from liquid drops on ceramics or glass and then raised by 28% (the median by which the solid metals' calculated surface energies exceed their liquids' measured surface tensions), and were 0.76 J/m² too high on average, most of all on nitrides, SiC and diamond, and their differences were worse than predicting none (1.04 against 0.54 J/m²). The dipole is unchecked. Where two metals' barriers were calculated to differ by 0.65 eV or more, the measured difference was typically a third of that, so a ranking of metals is the calculation's, and may not hold in real contacts. The 25 electron barriers that were calculated at 0.6 eV or less, with 1.5 eV or more for holes, were 0.5 eV too low on average. About a fifth of the library was added after this comparison: most of its magnets, ordered alloys and semimetals, every crystal of over 24 atoms, and those with Pr, Nd or a noble gas. Eleven electron barriers with those metals, seven of them Cr's, were then 0.77 eV off, or 0.43 without Cr on BN, which was 2.2 eV too low. Three more were stopped unfinished.", "properties": {"electron barrier": {"bar": "missed, with an error in a change of substrate of 0.63 eV, against a bar of 0.40 and 1.31 for predicting no change", "least_change_taken_as_resolved": "0.65 eV"}, "hole barrier": {"bar": "missed, with an error in a change of substrate of 0.80 eV, against a bar of 0.40 and 1.71 for predicting no change", "least_change_taken_as_resolved": "0.8 eV"}}, "failed": {"a barrier's change between two metals on one substrate": "an error of 0.44 eV, against a bar of 0.40 and 0.38 for predicting no change", "work of separation": "an error in a change of 1.04 J/m², against a bar of 0.45 and 0.54 for predicting no change"}}, "known_limit": "Against measurements of liquid metals on crystals with a gap, this method's works of separation did worse than predicting no change. They are those of ideal, clean faces, and can be many times the measured ones, above all on diamond, SiC and nitrides.", "warnings": ["Nothing tests how far the two crystals would react in time, or whether this interface could be grown. Other faces, endings or oxygen contents can give very different values."], "substrate": {"formula": "BN", "space_group": "P6_3/mmc", "lattice_lengths_A": [2.502, 2.502, 6.471], "face": "(0001)", "cells_in_the_ending": 1, "outer_planes_before_relaxing": "BN, BN at 3.2 Å", "on_the_relaxed_bare_face": "each element's outermost atom lies at a depth of 0.0 Å for B and 0.0 Å for N", "hse06_gap_eV": 5.52, "r2scan_rvv10_gap_without_spin_orbit_coupling_eV": 4.72, "spin_orbit_coupling_included": false, "bare_ionisation_energy_eV": 6.58, "bare_electron_affinity_eV": 1.06}, "film": {"formula": "ScNi2", "space_group": "Fd-3m", "lattice_lengths_A": [6.838, 6.838, 6.838], "face": "(111)", "cells_in_the_ending": 1, "outer_planes_before_relaxing": "Ni₃, Sc at 1.5 Å, Ni at 2.0 Å, Sc at 2.5 Å", "on_the_relaxed_bare_face": "each element's outermost atom lies at a depth of 0.0 Å for Ni and 1.1 Å for Sc", "note": "The lattice lengths are the unstrained crystal's, and the bare levels the strained film's.", "bare_work_function_eV": 4.72}, "fit": "1 cell of ScNi₂(111) on 4 of BN(0001), with [1-10] along [11-20], in 21.7 Å² and 66 atoms; the film is strained by +3.5% and +3.5% in the plane and −2.3% along its normal", "values": {"electron_barrier_eV": 2.4, "hole_barrier_eV": 3.11, "work_of_separation_J_per_m2": 0.86, "shortest_distance_across_A": 2.14, "interface_dipole_eV": 1.25}, "standard_errors": {}, "definitions": {"electron_barrier_eV": "The substrate's conduction edge less the Fermi level.", "hole_barrier_eV": "The Fermi level less the substrate's valence edge.", "work_of_separation_J_per_m2": "The energy to part the interface into two relaxed slabs, with the film still strained.", "shortest_distance_across_A": "The shortest distance between an atom of the substrate and one of the film.", "interface_dipole_eV": "How far joining raises the film's levels against the substrate's, from where a common vacuum level puts them."}, "search": ["the learned potential PET-MAD, with D3's dispersion, relaxed 48 placings of 3 pairs of endings, and has a work of separation of 1.00 J/m² for this one", "BN ends, before relaxing and in one cell of its face, in BN, BN at 3.2 Å", "ScNi₂ ends, before relaxing and in one cell of its face, in Ni₃, Sc at 1.5 Å, Ni at 2.0 Å, Sc at 2.5 Å"], "other_endings": ["in the same DFT with ScNi₂ ending in Sc, Ni at 0.5 Å, Sc at 1.0 Å, Ni₃ at 2.5 Å, which ranks 0.12 J/m² behind: electron barrier 1.91 eV, hole barrier 3.61 eV, dipole +0.81 eV and work of separation 0.75 J/m², with a bare work function of 3.78 eV for ScNi₂ and Ni–N nearest across (its joined cell's furthest atom, of B, moved 0.22 Å)", "in the same DFT with ScNi₂ ending in Sc, Ni₃ at 1.5 Å, Sc at 3.0 Å, which ranks 0.67 J/m² behind: electron barrier 0.74 eV, hole barrier 4.78 eV, dipole +1.05 eV and work of separation 0.49 J/m², with a bare work function of 2.85 eV for ScNi₂ and Sc–N nearest across (its joined cell's furthest atom, of Sc, moved 0.27 Å)"], "bonding": "shortest distance across 2.14 Å (Ni–N, the film's atom first); contacts within 1.17 times their covalent radii and 0.7 Å of both atoms' shortest: Ni–N 13.8 per nm² at 2.14–2.15 Å", "structure": {"cell_A": [[5.005, 0.0, 0.0], [-2.502, 4.334, 0.0], [0.0, 0.0, 43.2]], "symbols": "B N B N B N B N B N B N B N B N B N B N B N B N B N B N B N B N B N B N B N B N B N B N B N B N Sc Ni Sc Ni Ni Ni Sc Ni Sc Ni Ni Ni Sc Ni Sc Ni Ni Ni", "substrate_atoms": 48, "positions_from_the_learned_potential_A": [[0.02, 1.44, 7.31], [1.27, 0.72, 7.3], [1.24, 0.71, 10.63], [-0.01, 1.44, 10.63], [0.0, 1.44, 14.0], [1.25, 0.72, 14.0], [1.25, 0.72, 17.23], [0.0, 1.44, 17.23], [0.01, 1.45, 20.58], [1.26, 0.73, 20.57], [1.25, 0.73, 24.03], [-0.01, 1.45, 23.87], [-1.23, 3.61, 7.31], [0.02, 2.89, 7.3], [-0.01, 2.88, 10.63], [-1.26, 3.6, 10.63], [-1.25, 3.61, 14.0], [0.0, 2.89, 14.0], [0.0, 2.89, 17.23], [-1.25, 3.61, 17.23], [-1.24, 3.62, 20.58], [0.01, 2.9, 20.58], [0.0, 2.9, 23.93], [-1.25, 3.61, 23.87], [2.52, 1.44, 7.31], [3.77, 0.72, 7.3], [3.74, 0.71, 10.63], [2.49, 1.44, 10.63], [2.5, 1.44, 14.0], [3.75, 0.72, 14.0], [3.75, 0.72, 17.23], [2.5, 1.44, 17.23], [2.51, 1.45, 20.58], [3.76, 0.73, 20.58], [3.75, 0.72, 23.93], [2.5, 1.45, 23.87], [1.27, 3.61, 7.31], [2.52, 2.89, 7.3], [2.49, 2.88, 10.63], [1.24, 3.6, 10.63], [1.25, 3.61, 14.0], [2.5, 2.89, 14.0], [2.5, 2.89, 17.23], [1.25, 3.61, 17.23], [1.26, 3.62, 20.58], [2.51, 2.9, 20.58], [2.49, 2.9, 23.93], [1.25, 3.62, 23.84], [1.25, 3.61, 35.9], [3.75, 2.17, 35.5], [1.25, 0.73, 34.93], [-0.0, 2.89, 33.59], [3.75, 0.72, 33.59], [2.49, 2.89, 33.59], [1.25, 0.73, 32.02], [1.25, 3.62, 31.65], [-1.25, 2.17, 31.2], [4.99, 0.0, 29.74], [1.25, 2.18, 29.74], [2.51, 0.0, 29.74], [-1.25, 2.18, 28.24], [1.25, 0.73, 27.85], [1.25, 3.62, 27.12], [2.49, 1.45, 25.95], [-1.25, 3.64, 25.95], [0.01, 1.45, 25.95]], "relaxed_positions_A": [[0.02, 1.44, 7.31], [1.27, 0.72, 7.3], [1.24, 0.71, 10.63], [-0.01, 1.44, 10.63], [0.0, 1.44, 14.0], [1.25, 0.72, 14.0], [1.25, 0.72, 17.23], [0.0, 1.44, 17.23], [0.01, 1.45, 20.56], [1.26, 0.73, 20.56], [1.25, 0.73, 23.97], [-0.01, 1.46, 23.82], [-1.23, 3.61, 7.31], [0.02, 2.89, 7.3], [-0.01, 2.88, 10.63], [-1.26, 3.6, 10.63], [-1.25, 3.61, 14.0], [0.0, 2.89, 14.0], [0.0, 2.89, 17.23], [-1.25, 3.61, 17.23], [-1.25, 3.62, 20.56], [0.01, 2.9, 20.56], [0.0, 2.9, 23.86], [-1.26, 3.62, 23.82], [2.52, 1.44, 7.31], [3.77, 0.72, 7.3], [3.74, 0.71, 10.63], [2.49, 1.44, 10.63], [2.5, 1.44, 14.0], [3.75, 0.72, 14.0], [3.75, 0.72, 17.23], [2.5, 1.44, 17.23], [2.51, 1.45, 20.56], [3.76, 0.73, 20.56], [3.75, 0.72, 23.86], [2.5, 1.46, 23.82], [1.27, 3.61, 7.31], [2.52, 2.89, 7.3], [2.49, 2.88, 10.63], [1.24, 3.6, 10.63], [1.25, 3.61, 14.0], [2.5, 2.89, 14.0], [2.5, 2.89, 17.23], [1.25, 3.61, 17.23], [1.26, 3.62, 20.56], [2.51, 2.89, 20.56], [2.49, 2.9, 23.85], [1.25, 3.62, 23.77], [1.25, 3.61, 35.89], [3.75, 2.17, 35.49], [1.26, 0.73, 34.93], [-0.0, 2.89, 33.59], [3.75, 0.72, 33.59], [2.5, 2.9, 33.59], [1.25, 0.73, 32.02], [1.25, 3.62, 31.65], [-1.25, 2.18, 31.19], [5.0, -0.0, 29.73], [1.26, 2.19, 29.73], [2.52, -0.0, 29.72], [-1.25, 2.17, 28.23], [1.25, 0.73, 27.84], [1.25, 3.62, 27.17], [2.49, 1.45, 25.97], [-1.25, 3.63, 25.97], [0.01, 1.45, 25.97]], "largest_force_eV_per_A": 0.073}, "run_times": ["structure search with the learned potential PET-MAD and D3 (66 atoms): 197 s on 16 vCPUs (Intel Xeon).", "r²SCAN+rVV10 potentials and edges of a bulk crystal in our DFT code (4 atoms): 3 s on 16 vCPUs (AMD EPYC).", "HSE06 band edges of a bulk crystal in our DFT code (4 atoms): 4 s on 16 vCPUs (AMD EPYC).", "r²SCAN+rVV10 relaxation of a slab in our DFT code, 7 runs (18 to 66 atoms): 34 to 158 s each on 16 vCPUs (Intel Xeon).", "r²SCAN+rVV10 single point of a slab in our DFT code, 7 runs (18 to 66 atoms): 37 to 290 s each on 16 vCPUs (Intel Xeon)."]}